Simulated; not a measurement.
{"material": "amorphous Si₇₂Al₂₈ oxide", "family": "silicate, aluminate and oxynitride glasses", "design": {"Al": 28, "Mg": 0, "Sr": 0, "La": 0, "Y": 0, "Sc": 0, "Ta": 0, "Ti": 0, "nitrogen": 0}, "nominal_atomic_percent": {"Si": 25.18, "Al": 9.79, "O": 65.03}, "method": "One small cell of this glass, which a learned potential quenched from the melt. r²SCAN in the DFT code relaxed the atoms without spin, in a cell whose volume the potential had set, and HSE06 was run on the result. A gap lies between a cell's highest filled and lowest empty levels at Γ, so tail and defect states count. The formation energy is from the elements' crystals and O₂ and N₂ molecules, with no correction. The quench is many orders of magnitude faster than any real melt's, and the glass has no hydrogen or pores, so a deposited film may be denser or lighter. This composition may crystallise or unmix when it is really melted.", "check_against_measurements": "None of these values has been checked against measurements.", "atoms_in_the_cell": {"Al": 8, "O": 52, "Si": 20}, "shows_crystalline_order": false, "formation_energy_ev_per_atom": -2.95, "r2scan_gap_ev": 5.076, "hse06_gap_ev": 6.183, "relaxation": {"converged": true, "steps": 5, "energy_change_ev": -0.079, "largest_force_left_ev_per_angstrom": 0.051}, "structure_from_the_learned_potential": {"cubic_cell_side_angstrom": 10.49, "positions_angstrom": {"Al": [[3.681, 7.943, 1.155], [8.619, 10.274, 3.431], [6.513, 1.213, 3.755], [3.83, 4.993, 3.178], [5.336, 6.811, 5.645], [6.612, 9.558, 1.124], [8.449, 7.386, 2.462], [8.962, 4.527, 5.741]], "O": [[3.53, 0.963, 3.585], [6.759, 10.096, 9.98], [1.797, 0.132, 5.503], [4.173, 6.482, 2.155], [6.007, 10.172, 7.202], [2.746, 3.11, 8.177], [8.049, 9.183, 2.153], [10.189, 3.435, 2.567], [6.853, 6.773, 2.831], [6.081, 5.351, 0.696], [3.973, 0.906, 0.838], [5.743, 0.129, 2.463], [9.182, 2.3, 0.607], [4.965, 5.261, 4.616], [9.472, 4.596, 9.819], [9.487, 7.425, 3.847], [5.555, 8.081, 0.925], [2.146, 4.603, 3.263], [3.714, 7.178, 6.024], [6.506, 6.438, 6.925], [5.057, 3.83, 6.721], [10.179, 10.325, 4.026], [3.837, 3.275, 10.409], [10.44, 8.723, 6.033], [6.153, 2.532, 0.597], [0.36, 6.853, 9.876], [7.344, 4.544, 5.198], [2.533, 5.334, 9.634], [8.444, 6.794, 8.765], [8.143, 1.461, 2.914], [7.625, 3.848, 2.189], [3.376, 9.254, 2.184], [1.297, 2.283, 4.118], [3.263, 2.287, 5.802], [8.92, 3.23, 6.836], [5.186, 1.376, 8.974], [4.9, 3.847, 2.45], [1.815, 6.995, 7.778], [7.968, 8.607, 6.764], [9.879, 0.735, 6.548], [10.161, 2.129, 8.75], [2.788, 7.797, 10.215], [9.175, 6.357, 6.263], [5.85, 2.511, 4.587], [8.83, 6.713, 0.927], [10.398, 4.476, 4.824], [5.901, 8.372, 5.112], [7.795, 1.231, 8.142], [2.595, 4.83, 6.326], [7.343, 10.439, 4.78], [1.195, 3.235, 10.419], [1.204, 6.703, 5.242]], "Si": [[10.22, 7.315, 5.262], [6.755, 9.391, 5.987], [2.357, 6.443, 6.353], [0.817, 3.78, 3.714], [10.11, 3.105, 10.023], [5.873, 3.961, 5.273], [4.051, 0.192, 2.287], [3.442, 3.534, 6.786], [9.167, 1.824, 7.518], [2.466, 1.399, 4.746], [9.37, 6.225, 10.0], [0.211, 10.248, 5.547], [6.164, 3.899, 1.483], [6.473, 0.428, 8.598], [5.793, 6.603, 1.675], [2.518, 3.741, 9.647], [7.944, 7.045, 7.253], [1.879, 6.786, 9.372], [4.779, 1.984, 10.408], [8.815, 2.776, 2.099]]}}, "structure_relaxed_by_dft": {"cubic_cell_side_angstrom": 10.49, "positions_angstrom": {"Al": [[3.682, 7.953, 1.18], [8.648, 10.247, 3.432], [6.54, 1.215, 3.764], [3.824, 4.978, 3.179], [5.326, 6.817, 5.651], [6.62, 9.567, 1.124], [8.459, 7.367, 2.473], [8.946, 4.527, 5.731]], "O": [[3.486, 1.013, 3.55], [6.731, 10.119, 9.987], [1.8, 0.143, 5.512], [4.19, 6.48, 2.165], [6.014, 10.164, 7.207], [2.763, 3.073, 8.179], [8.05, 9.167, 2.153], [10.201, 3.439, 2.532], [6.858, 6.763, 2.849], [6.103, 5.363, 0.689], [4.011, 0.886, 0.814], [5.742, 0.148, 2.477], [9.187, 2.265, 0.584], [4.94, 5.249, 4.621], [9.46, 4.575, 9.839], [9.482, 7.45, 3.871], [5.56, 8.086, 0.946], [2.142, 4.588, 3.261], [3.707, 7.195, 6.021], [6.503, 6.441, 6.922], [5.066, 3.825, 6.721], [10.202, 10.317, 4.027], [3.824, 3.271, 10.432], [10.458, 8.734, 6.045], [6.158, 2.556, 0.553], [0.357, 6.826, 9.894], [7.334, 4.572, 5.153], [2.53, 5.315, 9.608], [8.433, 6.776, 8.777], [8.165, 1.443, 2.908], [7.624, 3.832, 2.173], [3.385, 9.268, 2.21], [1.247, 2.29, 4.158], [3.275, 2.314, 5.767], [8.877, 3.219, 6.807], [5.181, 1.399, 8.944], [4.905, 3.854, 2.426], [1.827, 7.018, 7.796], [7.963, 8.597, 6.779], [9.864, 0.748, 6.526], [10.176, 2.15, 8.717], [2.774, 7.779, 10.259], [9.176, 6.352, 6.279], [5.863, 2.508, 4.583], [8.807, 6.685, 0.934], [10.369, 4.495, 4.794], [5.899, 8.379, 5.112], [7.8, 1.232, 8.159], [2.602, 4.84, 6.372], [7.365, 10.43, 4.782], [1.189, 3.226, 10.412], [1.211, 6.701, 5.257]], "Si": [[10.226, 7.322, 5.29], [6.76, 9.379, 5.992], [2.364, 6.453, 6.375], [0.804, 3.783, 3.709], [10.112, 3.089, 10.01], [5.874, 3.967, 5.28], [4.047, 0.213, 2.285], [3.452, 3.532, 6.794], [9.159, 1.83, 7.507], [2.446, 1.413, 4.747], [9.366, 6.205, 10.004], [0.216, 10.256, 5.557], [6.167, 3.907, 1.453], [6.468, 0.443, 8.594], [5.81, 6.608, 1.681], [2.513, 3.723, 9.637], [7.939, 7.041, 7.266], [1.879, 6.775, 9.385], [4.779, 1.99, 10.387], [8.827, 2.764, 2.074]]}}, "run_times": ["a learned potential's quench at 7 K/ps in LAMMPS, 4 melts to a run, 4 runs (398 to 403 atoms): 3,231 to 4,924 s each on 4 vCPUs (AMD EPYC).", "a learned potential's quench of 6 small cells in LAMMPS (80 atoms): 300 s on 4 vCPUs (AMD EPYC).", "r²SCAN relaxation, 6 runs (80 atoms): 15 to 39 s each on 16 vCPUs (AMD EPYC).", "r²SCAN single point, 6 runs (80 atoms): 5 to 17 s each on 16 vCPUs (AMD EPYC, Intel Xeon).", "HSE06 single point, 6 runs (80 atoms): 11 to 28 s each on 16 vCPUs (AMD EPYC, Intel Xeon)."]}